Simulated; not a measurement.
{"formula": "SrEuCmNbO6", "space_group": "P-1", "property": "orbital make-up of the electronic states", "method": {"name": "r²SCAN, with Löwdin's projections of the states", "program": "our DFT code", "known_error": "In our tests on 61 crystals, our DFT code and VASP agreed within 0.05 eV on a centre and 1 point on a share nine times in ten, but another choice of orbitals often changes a share by 10 to 60% of itself, and typically moves a centre by 0.1 eV, or by 0.3 for an early metal's d and 0.7 for a metal's p."}, "notes": ["Our DFT code projects the states on free atoms' orbitals, made orthogonal by Löwdin's method, and our own script averages over energy, so counts and shares are approximate.", "The remaining notes are on the crystal's structure and ground state.", "One compound that might be among its lowest competing phases, Eu₅Cm₁₁O₂₄ (structure by analogy, space group P1, with 40 atoms in its primitive cell), went uncalculated, so the energy above the hull may be too low.", "Nearly all the compounds of Cm from which the hull is built are copies of like elements' compounds, so a missing competing phase is likelier than usual.", "r²SCAN can make the volume of a compound of divalent Eu 5% too small.", "r²SCAN puts europium's filled 4f states too high, so the real gap may be much wider than r²SCAN's.", "r²SCAN can choose the wrong magnetic order, or give one to a crystal that really has none."], "caution": "The crystal's structure or ground state is in some doubt; see the notes after the results.", "structure": {"cell": {"a": 5.827, "b": 5.983, "c": 8.314, "alpha": 90.2, "beta": 90.37, "gamma": 89.98}, "sites": [["Sr", "2i", 0.0114, 0.5471, 0.7512], ["Eu", "2i", 0.484, 0.0505, 0.7502], ["Cm", "1a", 0, 0, 0], ["Cm", "1h", 0.5, 0.5, 0.5], ["Nb", "1b", 0, 0, 0.5], ["Nb", "1e", 0.5, 0.5, 0], ["O", "2i", 0.1044, 0.0318, 0.2707], ["O", "2i", 0.1841, 0.2741, 0.5565], ["O", "2i", 0.2228, 0.313, 0.9523], ["O", "2i", 0.2752, 0.8123, 0.5528], ["O", "2i", 0.3195, 0.778, 0.9427], ["O", "2i", 0.4042, 0.5391, 0.2298]], "relaxed_in": "r²SCAN", "starting_structure": "a guess, made by putting other elements into another crystal's structure, with its cell estimated from like compounds, by learned potentials and a fit to DFT's volumes"}, "values": {"filled_shells": null, "shares_of_the_band_edges_percent": null}, "ground_state": {"method": "r²SCAN", "program": "our DFT code", "energy_above_hull_meV_per_atom": 10, "magnetic_order": "ferrimagnetic", "kind_of_order_is_decided_in_this_method": false}, "notes_on_the_results": {"notes": ["A run for this analysis departs from the ground state's: the energy differs by over 25 meV per atom, a moment differs by 7.29 μB and the gap between the same k-points is 0.47 eV in place of 0.31. So one of the two isn't converged, or they are in different states. For that reason its figures, which follow, don't count as the crystal's values. Filled states per atom, of the shells that this analysis covers, with their centre, and in brackets their mean energies around the 10% and the 90% mark: Eu 5d, 0.8 electrons at −5.34 eV (−6.82 to −3.56); Eu 4f, 6.8 electrons at −0.10 eV (−0.17 to −0.04); Cm 6d, 1.2 electrons at −5.61 eV (−7.02 to −4.20); Cm 5f, 7.2 electrons at −2.21 eV (−4.09 to −1.61); Nb 4d, 2.6 electrons at −6.54 eV (−7.13 to −4.58); O 2p, 4.9 electrons at −5.08 eV (−6.77 to −3.89). Energies are from the valence-band top, and states are counted down to −12 eV. A shell may have gaps between its marks, and a little weight in a distant band can pull either one far out. The d shells of Eu and Cm are wide enough to take in part of their neighbours' states, so their counts can be too high. In reality the 5f states of Cm are much changed by spin–orbit coupling and by correlation, which are left out, so their figures are only a rough guide.", "A run for this analysis departs from the ground state's: the energy differs by over 25 meV per atom, a moment differs by 7.29 μB and the gap between the same k-points is 0.47 eV in place of 0.31. So one of the two isn't converged, or they are in different states. For that reason its figures, which follow, don't count as the crystal's values. States within 0.3 eV of the valence-band top: 96% Eu 4f, 1% Nb 4d, 1% O 2p and 1% Cm 5f. The highest filled state itself is 96% Eu 4f, 2% O 2p, 2% Cm 5f and 1% Eu 5d. States within 0.3 eV of the conduction-band bottom: 39% Nb 4d, 38% Cm 5f, 7% O 2p, 6% Cm 6d, 4% Eu 4f, 3% Eu 5d and 2% Sr 4d. The lowest empty state itself is 65% Nb 4d, 19% Cm 6d, 7% O 2p, 2% Eu 5d, 2% Sr 4d, 1% Eu 4f and 3% in other orbitals. The analysis covers only Sr 4d, Eu 5d, Eu 4f, Cm 6d, Cm 5f, Nb 4d and O 2p, so any other shell, such as the s of Sr, Eu, Cm and Nb, counts among the other orbitals, however large its part. The other spin's edge lies 2.30 eV below the top and 0.04 eV above the bottom. The top and the bottom have opposite spins. In reality the 5f states of Cm are much changed by spin–orbit coupling and by correlation, which are left out, so their figures are only a rough guide.", "The remaining notes are on the crystal's structure and ground state.", "The magnetic order is undecided, since the lowest states are too close to rank with confidence."]}, "run_times": {"this_property": ["Our DFT code, r²SCAN single point with density of states, 2 runs (20 atoms, 100 k-points, 700-point k-mesh for the density of states, spin-polarised): 58 min to 2.9 h each on 16 vCPUs (Intel Xeon).", "Our DFT code, r²SCAN single point with density of states, 4 runs (20 atoms, 700-point k-mesh for the density of states, spin-polarised): from 7.8 min (100 k-points) to 2.9 h (245 k-points) on 32 vCPUs, summing to 4.6 h.", "Our DFT code, r²SCAN single point with density of states, with its SCF unconverged, 2 runs (20 atoms, 245 k-points, 700-point k-mesh for the density of states, spin-polarised): 14 min each on 16 vCPUs (Intel Xeon).", "Together these used 216 vCPU-hours.", "Of these, the runs added for the analysis of the shells (methods run: r²SCAN) used 119 vCPU-hours.", "Of these, the runs added for the analysis of the band edges (methods run: r²SCAN) used 97 vCPU-hours.", "A calculation may also rest on runs that weren't added for it."]}}